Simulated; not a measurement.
{"material": "amorphous Si₈₅Sc₉Ta₆ oxynitride with 18% N", "family": "silicate, aluminate and oxynitride glasses", "design": {"Al": 0, "Mg": 0, "Sr": 0, "La": 0, "Y": 0, "Sc": 9, "Ta": 6, "Ti": 0, "nitrogen": 18}, "nominal_atomic_percent": {"Si": 30.13, "Sc": 3.19, "Ta": 2.13, "O": 52.93, "N": 11.62}, "method": "One small cell of this glass, which a learned potential quenched from the melt. r²SCAN in the DFT code relaxed the atoms without spin, in a cell whose volume the potential had set, and HSE06 was run on the result. A gap lies between a cell's highest filled and lowest empty levels at Γ, so tail and defect states count. The formation energy is from the elements' crystals and O₂ and N₂ molecules, with no correction. The quench is many orders of magnitude faster than any real melt's, and the glass has no hydrogen or pores, so a deposited film may be denser or lighter. This composition may crystallise, unmix or lose nitrogen when it is really melted.", "check_against_measurements": "None of these values has been checked against measurements.", "atoms_in_the_cell": {"N": 9, "O": 42, "Sc": 3, "Si": 23, "Ta": 2}, "shows_crystalline_order": false, "formation_energy_ev_per_atom": -2.615, "r2scan_gap_ev": 2.749, "hse06_gap_ev": 3.667, "relaxation": {"converged": true, "steps": 12, "energy_change_ev": -0.2, "largest_force_left_ev_per_angstrom": 0.051}, "structure_from_the_learned_potential": {"cubic_cell_side_angstrom": 10.311, "positions_angstrom": {"N": [[1.878, 8.031, 7.076], [4.607, 9.285, 10.104], [8.773, 3.667, 5.863], [0.612, 1.623, 2.56], [9.197, 0.808, 6.317], [0.395, 5.017, 4.18], [9.836, 9.268, 8.561], [8.647, 0.981, 3.409], [4.762, 8.376, 7.271]], "O": [[3.763, 6.241, 5.93], [1.029, 7.123, 9.615], [0.743, 2.561, 5.196], [2.793, 0.821, 0.96], [3.777, 3.51, 6.036], [10.169, 8.751, 0.919], [3.599, 0.832, 6.074], [7.773, 8.866, 0.118], [0.792, 6.479, 1.898], [3.052, 1.08, 3.532], [6.067, 4.748, 5.825], [2.058, 9.466, 9.481], [2.797, 8.55, 1.651], [4.21, 4.933, 3.851], [5.616, 3.905, 1.826], [6.278, 1.404, 2.231], [6.609, 0.287, 8.737], [3.469, 6.339, 8.561], [7.598, 5.035, 3.748], [9.208, 0.78, 0.5], [4.761, 2.105, 8.056], [1.313, 7.531, 4.226], [2.175, 2.337, 7.73], [6.251, 0.07, 4.554], [9.064, 7.169, 3.399], [0.862, 4.521, 6.887], [8.277, 2.89, 1.576], [3.604, 5.717, 1.576], [8.959, 6.49, 0.205], [6.335, 2.547, 10.093], [1.455, 9.973, 5.008], [9.828, 8.584, 5.928], [6.465, 7.029, 9.479], [3.792, 8.905, 4.471], [7.319, 2.479, 7.662], [1.472, 4.195, 9.479], [6.462, 7.341, 4.308], [7.477, 8.911, 6.991], [2.994, 3.21, 2.087], [6.711, 2.637, 4.485], [9.912, 2.684, 8.188], [6.979, 6.859, 1.827]], "Sc": [[5.932, 8.747, 5.554], [3.225, 7.382, 3.071], [2.571, 5.663, 10.087]], "Si": [[8.977, 9.522, 7.015], [1.134, 8.516, 8.604], [4.136, 4.348, 2.316], [8.795, 2.365, 7.035], [0.119, 4.106, 5.469], [0.207, 6.433, 3.486], [3.112, 9.61, 0.434], [6.64, 2.721, 1.342], [3.513, 7.244, 7.236], [4.478, 4.843, 5.471], [9.234, 9.613, 10.184], [7.503, 7.233, 0.365], [3.148, 0.051, 4.737], [6.952, 1.217, 3.722], [7.513, 6.612, 3.362], [6.232, 1.834, 8.658], [9.318, 1.625, 1.911], [0.045, 7.178, 0.637], [7.323, 4.045, 5.015], [3.585, 2.199, 6.975], [1.045, 3.455, 8.127], [2.305, 1.716, 2.216], [1.077, 8.407, 5.619]], "Ta": [[10.258, 1.039, 4.55], [5.822, 8.818, 8.854]]}}, "structure_relaxed_by_dft": {"cubic_cell_side_angstrom": 10.311, "positions_angstrom": {"N": [[1.847, 8.01, 7.053], [4.635, 9.368, 10.117], [8.773, 3.739, 5.913], [0.588, 1.595, 2.566], [9.116, 0.882, 6.348], [0.405, 5.008, 4.154], [9.824, 9.282, 8.528], [8.633, 0.936, 3.434], [4.768, 8.377, 7.314]], "O": [[3.776, 6.211, 6.006], [0.971, 7.1, 9.586], [0.636, 2.527, 5.167], [2.728, 0.857, 0.914], [3.797, 3.496, 6.053], [10.157, 8.76, 0.878], [3.675, 0.824, 6.021], [7.748, 8.852, 0.077], [0.799, 6.464, 1.847], [3.094, 1.075, 3.476], [6.078, 4.774, 5.829], [2.073, 9.428, 9.441], [2.815, 8.582, 1.606], [4.206, 4.921, 3.882], [5.591, 3.869, 1.864], [6.236, 1.357, 2.316], [6.68, 0.277, 8.641], [3.415, 6.396, 8.626], [7.634, 5.051, 3.758], [9.164, 0.773, 0.496], [4.773, 2.061, 8.062], [1.325, 7.539, 4.188], [2.184, 2.255, 7.681], [6.264, 0.106, 4.687], [9.082, 7.171, 3.335], [0.94, 4.467, 6.838], [8.234, 2.855, 1.622], [3.607, 5.724, 1.608], [8.917, 6.491, 0.241], [6.258, 2.428, 10.169], [1.558, 9.977, 4.977], [9.869, 8.805, 5.79], [6.389, 7.011, 9.518], [3.841, 8.901, 4.417], [7.328, 2.584, 7.777], [1.57, 4.139, 9.438], [6.52, 7.365, 4.328], [7.53, 8.833, 6.966], [2.962, 3.222, 2.093], [6.746, 2.665, 4.498], [9.949, 2.695, 8.196], [6.932, 6.857, 1.845]], "Sc": [[5.981, 8.729, 5.595], [3.274, 7.437, 2.994], [2.519, 5.663, 10.11]], "Si": [[8.953, 9.568, 6.992], [1.104, 8.501, 8.58], [4.116, 4.345, 2.351], [8.772, 2.452, 7.093], [0.11, 4.117, 5.461], [0.214, 6.417, 3.445], [3.107, 9.67, 0.386], [6.599, 2.656, 1.404], [3.518, 7.251, 7.268], [4.491, 4.835, 5.494], [9.198, 9.614, 10.167], [7.455, 7.218, 0.368], [3.218, 0.061, 4.687], [6.945, 1.21, 3.79], [7.524, 6.616, 3.356], [6.24, 1.814, 8.686], [9.294, 1.594, 1.938], [0.006, 7.182, 0.622], [7.334, 4.078, 5.025], [3.618, 2.166, 6.955], [1.102, 3.413, 8.084], [2.273, 1.724, 2.21], [1.119, 8.437, 5.572]], "Ta": [[10.221, 0.951, 4.607], [5.836, 8.836, 8.876]]}}, "run_times": ["a learned potential's quench at 7 K/ps in LAMMPS, 4 melts to a run, 4 runs (400 to 403 atoms): 4,256 to 4,363 s each on 4 vCPUs (AMD EPYC).", "a learned potential's quench of 6 small cells in LAMMPS (79 atoms): 202 s on 4 vCPUs (AMD EPYC).", "r²SCAN relaxation, 6 runs (79 to 82 atoms): 43 to 131 s each on 16 vCPUs (AMD EPYC, Intel Xeon).", "r²SCAN single point, 6 runs (79 to 82 atoms): 9 to 15 s each on 16 vCPUs (AMD EPYC, Intel Xeon).", "HSE06 single point, 6 runs (79 to 82 atoms): 13 to 27 s each on 16 vCPUs (AMD EPYC, Intel Xeon)."]}